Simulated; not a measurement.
{"film": "amorphous In–Zn oxide (In:Zn = 2:1)", "defect": "an added N₂ molecule", "series": "N₂ molecules in amorphous In–Zn oxide (In:Zn = 2:1), from site to site", "method": "Plane-wave PAW DFT in our DFT code, at the one k-point (¼, ¼, ¼) and at the film's own fixed lattice. r²SCAN found the structures, with the middle of a smooth cutoff at 330 eV in the searches and then at 540 eV. HSE06, DD-PBE0 and HISS are single points at those structures, at 510 eV. DD-PBE0 has 1/ε∞ = 0.246 of exact exchange, by the film's calculated ε∞, and HISS is a double range-separated hybrid. An even number of electrons was relaxed without spin, and then tested for a lower magnetic state in r²SCAN, but not in the hybrids. \"HSE06, relaxed\" is no single point, but has each structure converged again in HSE06. At each charge DFT relaxed starting structures about the site. Where a first round of those gave a form of the wanted sort, with an even number of electrons, a learned potential proposed more. The lowest form of that sort was taken, which needn't be the lowest in the cell. Where hops were searched, it then settled, step by step, into any lower minimum that it reaches with its charge kept, either over less than 0.2 eV or, if that minimum is no hop away, by a way no higher than its lowest hop. The film wasn't annealed about it. Only whole, neutral N₂ was searched. The first starts lay within about 3.5 Å of the chosen O, and were followed wherever they relaxed to. No dispersion correction was added, which would lower a molecule's energy in the film. Its turning and rattling are treated as harmonic vibrations, which is crude in a wide void. A hop moves the defect by over 1.5 Å, or changes which anions are bonded to each other. It keeps its charge all the way, and in r²SCAN has a barrier back of at least 0.15 eV. Ways on which the charge leaves for a band weren't aimed at, and don't count. A hop may only cross the void that it's in, and leaving that can take several times as much, so the lowest doesn't show how mobile it is. It starts beside its cell's widest void, so the barriers to leaving that are probably higher than those between narrower places. A hop's barrier is r²SCAN's highest saddle over the start, with no zero-point energy or correction for images. Where it has several, those within 0.1 eV of that one were tested too, and some lower ones, as where its prefactor is large. Its rate adds the waiting time over any of them that lengthens the wait by a quarter or more in some method. An untested one may still be the slowest. A rate is along that one way, and counts no time in any minimum but the start. A hop's end may fall further. A single hop may be undone, so these aren't the activation energies of diffusion. Climbing-image nudged elastic bands (NEBs) ran towards the likeliest neighbouring minima. A saddle was sought at each hump, and any that converged was relaxed down both sides, until saddles, or NEBs with no hump, joined the two ends, or a few rounds had run. The lowest hops found are given, with each sort of end in turn. Rates are from harmonic transition-state theory with quantum modes and no thermal expansion, times Skodje and Truhlar's tunnelling factor for a parabolic barrier. A prefactor is one saddle's rate divided by exp(−barrier/kT), so it includes the zero-point energy, which the barrier leaves out. Every method's rate has r²SCAN's prefactor, in which any other mode within 15 cm⁻¹ of zero counts as 15. The modes are the whole cell's, at the lower cutoff. Structures and charges are r²SCAN's. A way that was still unjoined after a few rounds of NEBs was dropped, unless those put it under every joined hop, in which case more were run. In, Ga and Zn count as bonded to O, F or N within 2.65, 2.35 and 2.5 Å, and to Cl within 0.35 more. Two anions are bonded within 2.1 Å, or 2.3 with Cl. A metal's count of O leaves out an added O₂. Its bond to O is broken or made if it passes that length by 0.15 Å on both sides.", "film's_making": "The film is modelled by 8 cubic, periodic and stoichiometric cells of 168 atoms, with no surface and no hydrogen of their own. A learned potential cooled each from a melt, at 30 K/ps from 1,900 to 700 K, at no pressure. Most compositions were cooled more slowly, but those like this one then tend to crystallise. r²SCAN relaxed the cells to zero pressure, though a cube keeps a shear stress of about 1 GPa, and aged them: it put a vacancy (neutral, and +2) or a proton at each O, or a hydride beside each metal atom, relaxed, undid that and relaxed again, and kept any form that was over 0.04 eV lower with no O–O or metal–metal bond. A wider search can still find lower ones. A sputtered or ALD film isn't made so, and its structure may differ.", "known_errors": "At 14 sites of seven such defects in two compositions, r²SCAN's search was repeated with about twice the starts and paths. Two, of F and Cl in an O's place, found lower starts and hadn't ended. Of the others' 14 lowest barriers, eight stayed within 0.05 eV, and six fell, by 3 to 23%, so a lower hop is often missed. Converged again in cells four times as large, in r²SCAN at the lower cutoff, 13 barriers moved by 0.06 eV (root mean square; 4% of their mean), and one of them by about 20%. Another, which moves 26 atoms, didn't converge there. At the same structures, 94 r²SCAN barriers, none of them O₂'s, differed in VASP by 0.05 eV (root mean square; 4% of their mean), and the oxide ion's by 9%. Against the RPA at the same structures, 131 barriers of F, Cl, N₂ and the oxide ion differed by 8% in r²SCAN, 4% in HSE06, 5% in DD-PBE0 and 14% in HISS (root mean squares, over their mean of 1.3 eV). These defects' prefactors weren't tested, and nor was the harmonic approximation.", "lab_check": "We know of no measured barrier or rate that is surely this defect's, so these values are unchecked.", "cell": {"atoms": "In48 Zn24 O96", "side_Å": 13.03, "film's_density_g/cm³": 6.48}, "site": "cell 3, site 95, an O that was chosen beside its cell's widest void", "charges": [{"charge": "0", "start": {"it_is": "an N₂ molecule", "bonds": ["N–N at 1.095 Å"], "its_anions": [{"atom": "N", "its_metals_(and_how_many_O_each_has)": "Zn at 2.35 Å (4 O)", "Bader_charge_e": -0.05}, {"atom": "N", "its_metals_(and_how_many_O_each_has)": "Zn at 2.23 Å (4 O)", "Bader_charge_e": -0.07}]}, "search": "12 relaxations at neighbouring places, 9 NEBs and 6 saddles, some of which may be the same", "hops": [{"hop": "N₂ moves to another place", "its_move_Å": 4.18, "saddles_on_the_way": 1, "film's_change": {"furthest_move": "N by 4.42 Å", "move_over_0.5_Å": "2 N and 1 O", "bonds_broken": "1 Zn–O"}, "saddle": {"its_unstable_mode_moves_most": "N", "bonds": ["N–N at 1.100 Å"], "its_anions": [{"atom": "N", "its_metals_(and_how_many_O_each_has)": "In at 2.63 Å (5 O)", "Bader_charge_e": -0.11}, {"atom": "N", "its_metals_(and_how_many_O_each_has)": "none", "Bader_charge_e": -0.03}], "atoms_within_3.5_Å_of_the_moving_N_xyz": "N 0.00 0.00 0.00; N 0.21 1.04 0.28; O 1.62 -0.22 2.00; In -1.41 0.95 -2.00; O 2.31 0.81 -1.08; O -2.28 -0.85 -1.22; O -1.77 0.19 2.11; Zn 0.02 0.65 2.77; O 0.10 -0.77 -2.75; Zn 1.69 -1.99 1.16; Zn -2.71 -0.70 0.65; Zn 1.88 -0.84 -2.01; O -1.86 2.31 -0.46; Zn 2.88 0.69 0.81; In -1.01 -2.31 -1.95; O 2.26 -2.38 -0.71", "imaginary_wavenumber_cm⁻¹": 72}, "end": {"it_is": "an N₂ molecule", "bonds": ["N–N at 1.104 Å"], "its_anions": [{"atom": "N", "its_metals_(and_how_many_O_each_has)": "Zn at 2.28 Å (4 O), In at 2.51 Å (5 O)", "Bader_charge_e": -0.13}, {"atom": "N", "its_metals_(and_how_many_O_each_has)": "Zn at 2.23 Å (4 O)", "Bader_charge_e": -0.07}]}, "end_over_the_start_eV": {"r²SCAN": 0.83, "HSE06": 0.93, "DD-PBE0": 0.93, "HISS": 1.05, "HSE06, relaxed": 0.9}, "barrier_eV": {"r²SCAN": 1.2, "HSE06": 1.2, "DD-PBE0": 1.2, "HISS": 1.25, "HSE06, relaxed": 1.2}, "barrier's_range_across_methods": {"eV": 0.06, "percent_of_their_mean": 5}, "zero-point_change_eV": -0.02, "rates": {"100 °C": {"prefactor_THz": 38.0, "log10_of_the_rate_per_second": {"r²SCAN": -2.7, "HSE06": -2.6, "DD-PBE0": -2.6, "HISS": -3.4, "HSE06, relaxed": -2.6}, "range_in_decades": 0.8}, "250 °C": {"prefactor_THz": 36.0, "log10_of_the_rate_per_second": {"r²SCAN": 2.0, "HSE06": 2.0, "DD-PBE0": 2.0, "HISS": 1.5, "HSE06, relaxed": 2.0}, "range_in_decades": 0.6}, "400 °C": {"prefactor_THz": 36.0, "log10_of_the_rate_per_second": {"r²SCAN": 4.6, "HSE06": 4.6, "DD-PBE0": 4.6, "HISS": 4.2, "HSE06, relaxed": 4.6}, "range_in_decades": 0.4}}}]}], "note_on_the_runs": "A run of rough relaxations has up to four, with the time of all and the steps of the longest.", "run_times": ["rough r²SCAN relaxations of a search, in our DFT code, 3 runs (170 atoms): 1,007 to 1,451 s each on 4 vCPUs (Intel Xeon).", "rough r²SCAN bands, with their saddles and descents, in our DFT code, 9 runs (170 atoms): 300 to 7,078 s each on 4 vCPUs (AMD EPYC, Intel Xeon).", "r²SCAN saddle search and single point, in our DFT code (170 atoms): 264 s on 8 vCPUs (AMD EPYC).", "single points in HSE06, DD-PBE0, HISS, with the search for lower states, in our DFT code, 2 runs (170 atoms): 45 to 50 s each on one H100.", "HSE06 saddle search and single point, in our DFT code (170 atoms): 36 s on one H100.", "r²SCAN relaxation and single point, in our DFT code (170 atoms): 220 s on 8 vCPUs (AMD EPYC).", "HSE06 relaxation and single point, in our DFT code (170 atoms): 33 s on one H100.", "the whole cell's rough r²SCAN force constants, by finite differences, in our DFT code, 2 runs (170 atoms): 202 to 221 s each on one H100."]}